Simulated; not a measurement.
{"reaction": "Ru(NH2)F4 + NH3 → Ru(NH2)2F3 + HF", "what": "Protolysis in the gas: the NH2 of NH3 takes the place of F on Ru, and that leaves with its H.", "about": "One reaction of two uncharged molecules in the gas. The first is a precursor for atomic layer or chemical vapour deposition, a fragment of one or the product of its earlier exchanges, and the other a co-reactant, etchant, by-product or radical that it may meet. Such reactions run where doses overlap, and are only analogues of those on a surface. The reaction was listed by rule, so the same pair may react faster in another way, and its molecules may never have been made. Each is taken as a monomer, though some, such as BH3 and many of Al's, dimerise. Formulas show which atoms are joined, and no multiple bonds.", "method": {"program": "PySCF 2.15.1, in Gaussian basis sets with density fitting. Elements beyond Kr have scalar-relativistic core potentials, and lighter ones no relativity.", "search": "The learned potential OrbMol-v2 searched each molecule's shapes, conformers and spins. It sought the path from random guesses with the bonds half made, and by drawing the free molecules together, and followed each saddle down on both sides. Isomers of one complex are taken to interconvert freely.", "structures": "The lowest few forms of each molecule and the lowest path's saddles were relaxed in ωB97X-D3(BJ), in def2-TZVP with def2-SVP on C and H. So were that path's intermediates, and the reactants' complex and the deepest one where the potential binds them by over 34 kJ/mol, in one whole spin. That functional also gave the harmonic vibrations (by finite differences), the dipoles, the Mayer bond orders and the Hirshfeld charges, whose free atoms are spherical, spin-restricted Hartree–Fock ones.", "energies": "Single points on those structures in def2-TZVPD, with no counterpoise correction. ωB97M-V is the main method, and each molecule has the spin that is lowest in it. Open shells are unrestricted, and so is a singlet saddle, pair's complex or molecule with a partly filled d shell, where ωB97X-D3(BJ) finds that lower. Those states were tested for stability only in that functional, from which the others start. The d⁰ molecules of Cr, Ru and Os were tested too, unless a doubt says otherwise, but are taken as open shells only where all four functionals prefer that by 8 kJ/mol or more, since exact exchange favours it. Other singlet molecules are restricted and untested. r²SCAN has no exact exchange, and usually puts barriers too low. Spin–orbit coupling is left out, but for the levels of free O, OH and halogen atoms, which are from separate first-order PBE0 runs in our DFT code.", "CCSD(T)": "On restricted Hartree–Fock orbitals with a frozen core, in def2-TZVPP, plus MP2's change on going to def2-QZVPP. It isn't extrapolated to a complete basis. Transition metals' outer s and p shells, and the d shells of Ga to Br and In to I, are correlated in these valence bases with no counterpoise correction, which overbinds their saddles and complexes (by up to 26 kJ/mol, or 39%, in a few tests in MP2).", "thermal_terms": "Ideal gases at 1 bar, of rigid rotors with unscaled harmonic vibrations, each in one conformer. The entropy of modes under about 100 cm⁻¹ is damped by Grimme's formula. All the methods share these terms.", "rates": "Transition-state theory from the free reactants over each saddle, with Eckart's tunnelling. That is in series with their meeting, as hard spheres 5 Å across, and with the products' parting, by detailed balance with such a meeting (or for a single product, with its falling apart at kT/h). They're forward rates, in the limit of high pressure, with any complex in a steady state. An error of 10 kJ/mol changes one eightfold at 300 °C. The shared entropies' error can be tenfold too, and isn't in the spread."}, "known_errors": ["Against measurements on small molecules, ωB97M-V missed three of our five marks. Its reaction enthalpies are off by 7 kJ/mol on average (8%) in 27 cases with no transition metal, which passed, and by 20 (24%) in 14 with one, which missed. Its 16 rates of abstraction are off threefold on average, which passed. Its 12 other rates are off twentyfold, and their changes between like cases by 106%, which missed. The worst are its only two of transition metals: Ti(NMe2)4 with NH3 is ten million times too slow, for no known reason, and Fe(CO)4 with H2, which changes spin, 20,000 times too fast. Its 20 activation energies are off by 7 kJ/mol (42%), which missed. In that order CCSD(T), which lacks that Ti case, is off by 6%, 16%, elevenfold, eightfold and 21%. Four more cases have no calculated rate. Nearly all the rates are of silanes and germanes, and none is of Mo, W, Ru, Rh or Ir, nor of an exchange between centres, a silylation, an addition to an oxo or a transfer of O.", "In 47 random cases with a rate, most of them small, a separate search from other random starts gave one over ten times higher in 1 (2%), by 300,000 times, and over ten times lower in 2.", "DFT refines only the potential's lowest saddle for a stage, unless that fails. "], "molecules": {"Ru(NH2)F4": {"spin": "doublet", "other_spins_over_it_kJ_mol": {"quartet": {"ωB97M-V": 27.4, "PW6B95-D3(BJ)": 24.3, "PBE0-D3(BJ)": 16.1, "r²SCAN-D4": 2.7}}, "reacting_bonds": ["Ru–F 1.90 Å, order 0.80"], "charges_e": ["Ru +0.88"], "dipole_D": 4.13, "symmetry_number": 2}, "NH3": {"spin": "singlet", "reacting_bonds": ["H–N 1.01 Å, order 1.00"], "dipole_D": 1.7, "symmetry_number": 3}, "Ru(NH2)2F3": {"spin": "doublet", "reacting_bonds": ["Ru–N 1.80 Å, order 1.31"], "charges_e": ["Ru +0.81"], "dipole_D": 4.14, "symmetry_number": 2}, "HF": {"spin": "singlet", "reacting_bonds": ["H–F 0.93 Å, order 0.97"], "dipole_D": 1.9, "symmetry_number": 1}}, "reaction_enthalpy_at_298_K_kJ_mol": {"ωB97M-V": -61.7, "PW6B95-D3(BJ)": -63.3, "PBE0-D3(BJ)": -65.6, "r²SCAN-D4": -52.3, "CCSD(T)": -70.4, "range": "18.1 kJ/mol, 29% of their mean size", "signs": "agree"}, "of_which_zero_point_kJ_mol": -1.6, "reaction_entropy_at_298_K_J_mol_K": -12.7, "ωB97M-V_reaction_free_energy_at_1_bar_kJ_mol": {"100 °C": -57.0, "200 °C": -56.0, "300 °C": -55.2, "400 °C": -54.6}, "paths": [{"whole_spin": "doublet", "tries": 264, "path": "The lowest found. A lower one may exist.", "stages": [{"saddle_between": "the reactants' complex and the products' complex, by descents in DFT", "imaginary_mode_cm-1": "657i", "enthalpy_over_the_free_reactants_at_298_K_kJ_mol": {"ωB97M-V": -40.3, "PW6B95-D3(BJ)": -34.9, "PBE0-D3(BJ)": -41.6, "r²SCAN-D4": -45.2, "CCSD(T)": -47.1, "range": "12.2 kJ/mol, 29% of their mean size", "signs": "agree"}, "of_which_zero_point_kJ_mol": 1.1, "entropy_at_298_K_J_mol_K": -159.7, "parting": ["Ru–F 2.20 Å, order 0.36", "H–N 1.29 Å, order 0.45"], "forming": ["Ru–N 1.99 Å, order 0.85", "H–F 1.14 Å, order 0.51"], "charge_on_the_first_reactants_atoms_e": -0.16, "spin_on_them": 1.0, "structure_Å": "Ru 0.00 0.00 0.00; F 1.06 -1.05 1.01; F 0.82 -0.44 -1.67; F -1.19 -1.85 0.00; F -0.99 0.73 1.46; N 0.74 1.60 -0.17; H 1.37 1.81 -0.94; H 0.53 2.35 0.49; N -1.70 0.13 -1.03; H -1.77 -1.09 -0.62; H -1.55 0.26 -2.03; H -2.36 0.78 -0.63"}], "lowest_complexes_found": [{"what": "the reactants' complex", "enthalpy_over_the_free_reactants_at_298_K_kJ_mol": {"ωB97M-V": -123.1, "PW6B95-D3(BJ)": -118.7, "PBE0-D3(BJ)": -119.6, "r²SCAN-D4": -125.9, "range": "7.2 kJ/mol, 6% of their mean size", "signs": "agree"}, "entropy_at_298_K_J_mol_K": -144.1, "parting": ["Ru–F 1.84 Å, order 0.82", "H–N 1.02 Å, order 0.97"], "forming": ["Ru–N 2.18 Å, order 0.46", "H–F 2.45 Å, order 0.00"], "charge_on_the_first_reactants_atoms_e": -0.26, "spin_on_them": 1.0}]}], "rates": {"°C": [100, 200, 300, 400], "log10_rate_constant_cm3_per_molecule_and_s": {"ωB97M-V": [-9.5, -10.2, -10.7, -11.1], "PW6B95-D3(BJ)": [-10.0, -10.7, -11.2, -11.6], "PBE0-D3(BJ)": [-9.4, -10.0, -10.6, -11.0], "r²SCAN-D4": [-9.3, -9.7, -10.3, -10.8], "CCSD(T)": [-9.3, -9.6, -10.2, -10.6], "range": [0.7, 1.1, 1.0, 1.0]}, "ωB97M-V_log10_chance_per_collision": [-0.2, -1.0, -1.6, -2.0], "ωB97M-V_limited_at_300_°C_by": "a saddle", "ωB97M-V_tunnelling_factor_at_the_highest_saddle": [1.0, 1.0, 1.0, 1.0]}, "doubts": ["Some of these results are doubtful; see the notes after them."], "notes_on_the_results": {"doubts": ["Its highest saddle lies below the free reactants in electronic energy, where transition-state theory overstates the rate. No barrier was sought on the way into the complex before it."]}, "run_times": ["search over shapes, conformers and spins, with the learned potential OrbMol-v2, 4 runs (2 to 10 atoms): 12 to 36 s each on 4 vCPUs (AMD EPYC, Intel Xeon).", "ωB97X-D3(BJ) relaxations and vibrations, and single points in four functionals, in PySCF (8 atoms): 6,100 s on 16 vCPUs (AMD EPYC).", "ωB97X-D3(BJ) relaxations and vibrations, and single points in four functionals, in PySCF, 2 runs (2 to 4 atoms): 10 to 16 s each on 4 vCPUs (AMD EPYC).", "ωB97X-D3(BJ) relaxations and vibrations, and single points in four functionals, in PySCF (10 atoms): 940 s on 8 vCPUs (AMD EPYC).", "search for a reaction's path, with the learned potential OrbMol-v2, 2 runs (12 atoms): 262 to 290 s each on 16 vCPUs (AMD EPYC, Intel Xeon).", "ωB97X-D3(BJ) saddle search and vibrations, and single points in four functionals, in PySCF (12 atoms): 3,438 s on 8 vCPUs (Intel Xeon).", "ωB97X-D3(BJ) relaxation of a complex, its vibrations, and single points in four functionals, in PySCF (12 atoms): 1,792 s on 8 vCPUs (Intel Xeon).", "CCSD(T) in a triple-zeta basis, and MP2 in that and a quadruple-zeta one, in PySCF (12 atoms): 12,197 s on 32 vCPUs (AMD EPYC).", "CCSD(T) in a triple-zeta basis, and MP2 in that and a quadruple-zeta one, in PySCF, 2 runs (8 to 10 atoms): 4,354 to 6,952 s each on 16 vCPUs (AMD EPYC).", "CCSD(T) in a triple-zeta basis, and MP2 in that and a quadruple-zeta one, in PySCF, 2 runs (2 to 4 atoms): 4 to 8 s each on 4 vCPUs (AMD EPYC)."]}